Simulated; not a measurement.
{"property": "how strain changes a point defect's energies", "host": "zinc-blende GaAs", "formula": "GaAs", "defect": "Hg on a site of Ga", "symbol": "Hg_Ga", "method": "Plane-wave PAW DFT, in a supercell of 256 sites with one k-point away from Γ, Gaussian smearing of 0.01 eV and no symmetry, at 0 K and without vibrations, dispersion or spin–orbit coupling. Each charge starts from its own lowest site, structure and spin, which a search of many sites, rebonded shapes and random moves had found in r²SCAN and HSE06, without strain. HSE06 relaxed the atoms to 0.005 eV/Å without strain, and to 0.01 at each strain of the series. DD-r²SCAN and r²SCAN each moved the atoms again, without strain. Each method has its own lattice and elastic constants, and its cutoff's middle is 390 eV in HSE06, 450 eV in DD-r²SCAN and 450 eV in r²SCAN. DD-r²SCAN is a dielectric-dependent global hybrid on r²SCAN, whose 8.6% of exact exchange is the inverse of r²SCAN's optical permittivity. G₀W₀ gives only the slope of the host's gap, on r²SCAN's orbitals and lattice and among 6×6×6 k-points, and warned that its gap or screening isn't converged. Each relaxed cell was searched for lower electronic states. A strained one starts from the unstrained structure and magnetic order, so another form may come lower under strain. Dipoles come from the stress less the perfect supercell's, averaged over the defect's own symmetry. Charged formation energies have Kumagai and Oba's correction, with r²SCAN's static permittivity and its slope in the strain. Their dipoles take the band edge's own slope, in place of the program's estimated offset.", "known_error": "Against measurements, and as a share of their mean size, HSE06 missed the volumes of 12 dopants in Si, Ge, GaAs and diamond by 20% on average, the pressure shifts of 16 levels in Si, Ge, GaAs and InP by 19%, and the traceless dipoles of 6 defects in Si and diamond by 26%, with every clear sign right. Most of those levels' shifts are largely the band's own. No other host was checked, and so no oxide or nitride.", "definitions": "Strain and stress are positive in tension. The conventional cell's a lies along x and its b in the plane of x and y, and tensors are listed as xx, yy, zz, yz, xz and xy. The elastic dipole is minus the formation energy's slope in the strain, with the atoms' chemical potentials fixed. The relaxation volume is that energy's slope in the pressure, where 1 Å³ is 6.24 meV/GPa. It's the crystal's change of volume at a fixed number of sites. An atom's listed neighbours are only its nearest, and may leave out bonds that are over about a tenth longer. A charged defect's values depend on where its electrons go, and have the Fermi level tied to the valence band's top unless they name the conduction band. Where a strain splits either edge, dipoles and slopes take its mean, while the series takes the highest valence state and the lowest conduction one. Under biaxial strain the crystal is a film on the named plane with a free face, and under uniaxial stress a bar along the named direction with free sides, both by linear elasticity.", "notes": [], "host_crystal": {"space_group": "F-43m", "a_b_c_Å": {"HSE06": [5.684, 5.684, 5.684], "DD-r²SCAN": [5.658, 5.658, 5.658], "r²SCAN": [5.668, 5.668, 5.668]}, "volume_per_atom_Å3": {"HSE06": 22.95, "DD-r²SCAN": 22.64, "r²SCAN": 22.76}, "bulk_modulus_GPa": {"HSE06": 72, "DD-r²SCAN": 75, "r²SCAN": 72}, "elastic_constants_in_HSE06_GPa": {"C11": 117, "C12": 50, "C44": 60}, "band_gap_eV": {"HSE06": 1.28, "DD-r²SCAN": 1.4, "r²SCAN": 0.96}, "gap_under_pressure_meV_per_GPa": {"HSE06": 117.0, "DD-r²SCAN": 113.9, "r²SCAN": 110.7, "G₀W₀": 123.9}, "dipole_to_add_per_unit_charge_for_the_conduction_band_in_HSE06_eV": [8.4, 8.4, 8.4, 0.0, 0.0, 0.0]}, "states": [{"charge": -1, "net_spin_μB": 0, "structure_in_HSE06": {"point_group_within_0.04_Å": "-43m", "in_words": "One Hg has 4 As at 2.58 Å, and lies on a site of Ga, which in the perfect crystal has 4 neighbours at a mean 2.46 Å.", "nearest_atoms_Å": ["Hg 0.00 0.00 0.00", "As -1.49 -1.49 -1.49", "As 1.49 1.49 -1.49", "As 1.49 -1.49 1.49", "As -1.49 1.49 1.49"]}, "Bader_charges_and_volumes_in_HSE06": "Hg +0.10 e and 26.2 Å³; the perfect host's As -0.82 e and 29.4 Å³; the perfect host's Ga +0.82 e and 16.5 Å³", "elastic_dipole_eV": {"HSE06": [4.3, 4.3, 4.3, 0.0, 0.0, 0.0], "DD-r²SCAN": [4.5, 4.5, 4.5, 0.0, 0.0, 0.0], "r²SCAN": [4.4, 4.4, 4.4, 0.0, 0.0, 0.0]}, "relaxation_volume_Å3": {"HSE06": 9.6, "DD-r²SCAN": 9.6, "r²SCAN": 9.7}, "relaxation_volume_with_the_Fermi_level_at_the_conduction_band_Å3": {"HSE06": -9.2, "DD-r²SCAN": -8.6, "r²SCAN": -8.0}, "slopes_of_the_formation_energy": {"meV_per_%_of_biaxial_strain": {"(0 0 1)": {"HSE06": -49, "DD-r²SCAN": -52, "r²SCAN": -50}}, "meV_per_%_of_strain_under_uniaxial_stress": {"[1 1 0]": {"HSE06": -24, "DD-r²SCAN": -25, "r²SCAN": -25}}}}], "agreement_of_the_methods": "Each of the defect's volumes and slopes has 3 methods. Of the 4 that aren't close to zero, they agree on every sign, and their range is a median 4% of the largest size.", "series_in_HSE06": {"hydrostatic_pressure": {"volume_change_%": [-1.5, 0.0, 1.5], "pressure_GPa": [1.12, 0.0, -1.04], "band_gap_eV": [1.413, 1.285, 1.158], "charge_-1": {"change_in_formation_energy_meV": [66, 0, -65], "mean_distance_from_Hg_to_its_4_nearest_As_Å": [2.572, 2.584, 2.596]}}, "biaxial_strain_on_(0 0 1)": {"strain_%": [-2.0, -1.0, 0.0, 1.0, 2.0], "stress_GPa": [-2.67, -1.29, 0.0, 1.2, 2.32], "volume_change_per_unit_strain": 1.15, "band_gap_eV": [1.392, 1.342, 1.285, 1.114, 0.947], "rise_of_the_valence_top_beyond_its_mean_slope_meV": [82, 39, 0, 72, 141], "what_spin–orbit_coupling_would_add_to_that_rise_meV": [1, 1, 0, -29, -48], "charge_-1": {"change_in_formation_energy_meV": [14, 10, 0, -122, -242], "mean_distance_from_Hg_to_its_4_nearest_As_Å": [2.566, 2.575, 2.584, 2.593, 2.603]}}, "uniaxial_stress_along_[1 1 0]": {"strain_%": [-1.0, 0.0, 1.0], "stress_GPa": [-1.25, 0.0, 1.19], "volume_change_per_unit_strain": 0.56, "band_gap_eV": [1.27, 1.285, 1.2], "rise_of_the_valence_top_beyond_its_mean_slope_meV": [59, 0, 34], "what_spin–orbit_coupling_would_add_to_that_rise_meV": [-24, 0, -7], "charge_-1": {"change_in_formation_energy_meV": [-36, 0, -59], "mean_distance_from_Hg_to_its_4_nearest_As_Å": [2.58, 2.584, 2.589]}}}, "run_times": ["HSE06 relaxation and search for lower states of the perfect supercell, in the DFT code (256 atoms): 90 s on one H200.", "HSE06 relaxation and search for lower states, in the DFT code (256 atoms): 100 s on one H100.", "HSE06 relaxations and searches for lower states under strain of the perfect supercell, in the DFT code, 3 runs (256 atoms): 169 to 311 s each on one H200.", "HSE06 relaxations and searches for lower states under strain, in the DFT code (256 atoms): 729 s on one H100.", "DD-r²SCAN relaxation and search for lower states of the perfect supercell, in the DFT code (256 atoms): 122 s on one H200.", "DD-r²SCAN relaxation and search for lower states, in the DFT code (256 atoms): 145 s on one H100.", "r²SCAN relaxation and search for lower states of the perfect supercell, in the DFT code (256 atoms): 281 s on 32 vCPUs (AMD EPYC).", "r²SCAN relaxation and search for lower states, in the DFT code (256 atoms): 578 s on 32 vCPUs (AMD EPYC 9755)."]}